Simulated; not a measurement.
{"subject": "Diffusion of C along the Σ13 (431)[-111] symmetric tilt boundary of Cu (fcc)", "series": ["Solutes and the host's own atoms diffusing along the Σ13 (431)[-111] symmetric tilt boundary of Cu (fcc), in which the moving element changes", "Diffusion of C along grain boundaries of Cu (fcc), in which the boundary changes", "Diffusion of C along the Σ13 (431)[-111] symmetric tilt boundary of metals, in which the host changes"], "method": "Plane-wave PAW r²SCAN, at a cutoff of 450 eV, with no spin–orbit coupling, zero-point energy, tunnelling or entropy. The periodic cell has 204 sites and one defect, 9.8 Å from its images. Its size is fixed, as are the atoms at its second boundary, 12.2 Å away. The perfect crystal's cell has 108 sites, and meshes that are about as dense. A learned potential proposed the defect's forms and the hops between them, some of several atoms at once, within about 4.5 Å of the boundary. An optimiser of ours then relaxed on r²SCAN's forces the forms that might be lowest, and the forms and saddles of the lowest routes, aiming at 0.03 eV/Å, on 4 k-points and with a Gaussian smearing of 0.25 eV. Those runs had no spin. Hops in which atoms pass from site to site in a ring round the cell were left out. Each relaxed hop was traced from end to end, in steps that move no atom by more than about 1 Å, so a short one may have no points but its ends and its top. No frequencies were calculated. Each energy is a single point on 25 k-points, with a search for lower electronic states, extrapolated from a smearing of 0.15 eV. There the program solves a few k-points and interpolates to the rest, and the search's trials take a coarser mesh. The other methods are such single points on r²SCAN's deciding structures, on 25 k-points, scaled to their own volume of Cu: PBEsol (390 eV, lengths × 0.9964) and RPBE (390 eV, lengths × 1.0269). Lengths, charges and moments are r²SCAN's. A route is a chain of hops that carries C on without end, at least partly along the named direction, and its migration barrier is its highest point over that defect's lowest form. Each activation energy counts from the lowest state in its own cell, so where the boundary binds the mover it can have a higher one than the crystal and still carry more. An activation energy adds the cost of forming that defect from the lowest state of C in the same cell, with the host's atoms taken from or given to the perfect crystal. C was made to travel only as an interstitial.", "known_errors": "In random cases without a gap, a second search, twice as hard and on another potential, changed the easiest direction's value by 0.03 eV on average (2% of the mean value), and by over 0.1 eV in 4 of 32, and the other direction's by 0.02 eV on average (1% of the mean value), and by over 0.1 eV in 3 of 32. In tests, mostly of metals' grain boundaries, a new search in a cell of about twice the area changed the easiest direction's value by 0.15 eV on average (8% of the mean value), and by over 0.1 eV in 7 of 12, and the other direction's by 0.13 eV on average (6% of the mean value), and by over 0.1 eV in 3 of 11. One ordered boundary or interface at 0 K isn't a real one, which is more disordered and has many routes.", "lab_check": "This sort missed its lab check, of activation energies in metals. Differences between guests in one metal were off by 0.41 eV, or 148% of their measured size. Differences between metals' self-diffusion were off by 0.50 eV, or 54% of their measured size. Most guests' measurements are of the triple product, which includes segregation, and were compared with the route's top over the guest in the perfect crystal. The median of three of our higher-energy boundaries stood for a polycrystal. Each was taken in its easiest direction, though a real polycrystal needs the harder ones too.", "clean_boundary": {"method": "r²SCAN", "crystal": "fcc", "sigma": 13, "disorientation_deg": 27.8, "energy_J_m2": 0.94, "excess_volume_A": 0.28, "work_of_separation_J_m2": 2.81, "roomiest_hole_radius_A": 1.92, "roomiest_hole_radius_in_the_bulk_A": 1.79, "repeat_in_coincidence_cells": 1, "found_by": "A search of 692 trials on interatomic potentials, ranked by the learned PET-MAD, varied the grains' slide, the boundary's number of atoms and its repeat, at the crystal's composition. r²SCAN relaxed the lowest candidates, and this is the lowest of those that ended soundly, or the simplest that ties with it. Another form lies within 3% of its energy."}, "in_the_perfect_crystal": [{"defect": "C on a site", "searched": {"PET-MAD": {"starts": 5, "forms": 1}, "r²SCAN": {"forms": 1}}, "forms": [{"form": "A", "C": {"neighbours_A": {"Cu": [1.89, 1.89, 1.89, 1.89, 2.04]}, "next_atom_beyond_those_A": 2.96, "Voronoi_volume_A3": 9.7, "from_the_nearest_Cu_site_A": 1.55, "Bader_charge_e": -0.89}, "over_the_lowest_form_eV": {"r²SCAN": 0.0}}], "lowest_form_over_the_lowest_state_of_C_here_eV": {"r²SCAN": 1.0, "PBEsol": 1.09, "RPBE": 0.93}}, {"defect": "C as an interstitial", "searched": {"PET-MAD": {"starts": 19, "forms": 1, "paths": 3}, "r²SCAN": {"forms": 1, "paths": 1}}, "forms": [{"form": "A", "C": {"neighbours_A": {"Cu": [1.9, 1.91, 1.91, 1.91, 1.91, 1.91]}, "next_atom_beyond_those_A": 3.13, "Voronoi_volume_A3": 6.9, "Bader_charge_e": -1.01}, "over_the_lowest_form_eV": {"r²SCAN": 0.0}}], "lowest_form_over_the_lowest_state_of_C_here_eV": {"r²SCAN": 0.0, "PBEsol": 0.0, "RPBE": 0.0}, "main_hops": [{"hop": 1, "between_forms": ["A", "A"], "atoms_that_move_A": [["C", 2.53]], "C_at_the_top": {"neighbours_A": {"Cu": [1.78, 1.78, 2.07, 2.07, 2.08, 2.08]}, "next_atom_beyond_those_A": 2.88, "Voronoi_volume_A3": 7.6, "Bader_charge_e": -0.94}, "top_over_its_two_ends_eV": {"r²SCAN": [1.16, 1.16]}, "top_over_the_lowest_form_eV": {"r²SCAN": 1.16}}], "lowest_route_in_any_direction": {"hops_in_a_repeat": 1, "repeat_A": 2.53, "highest_hop": 1, "migration_barrier_eV": {"r²SCAN": 1.16, "PBEsol": 1.2, "RPBE": 1.06}}}], "at_the_boundary": [{"defect": "C on a site", "searched": {"PET-MAD": {"starts": 30, "forms": 15}, "r²SCAN": {"forms": 1}}, "forms": [{"form": "A", "C": {"height_A": 0.0, "neighbours_A": {"Cu": [2.01, 2.02, 2.02, 2.06, 2.07, 2.09, 2.09]}, "next_atom_beyond_those_A": 2.82, "Voronoi_volume_A3": 8.1, "from_the_nearest_Cu_site_A": 1.54, "Bader_charge_e": -1.01}, "over_the_lowest_form_eV": {"r²SCAN": 0.0}}], "lowest_form_over_the_lowest_state_of_C_here_eV": {"r²SCAN": 0.0, "PBEsol": 0.0, "RPBE": 0.0}}, {"defect": "C as an interstitial", "searched": {"PET-MAD": {"starts": 109, "forms": 19, "paths": 247}, "r²SCAN": {"forms": 6, "paths": 7, "further_tops_looked_at": 19}}, "forms": [{"form": "A", "C": {"height_A": 1.26, "neighbours_A": {"Cu": [1.95, 2.0, 2.0, 2.03, 2.06, 2.08, 2.15]}, "next_atom_beyond_those_A": 3.03, "Voronoi_volume_A3": 7.9, "Bader_charge_e": -1.01}, "over_the_lowest_form_eV": {"r²SCAN": 0.0}}, {"form": "B", "C": {"height_A": 0.0, "neighbours_A": {"Cu": [1.98, 1.99, 2.02, 2.02, 2.07, 2.09, 2.19]}, "next_atom_beyond_those_A": 2.81, "Voronoi_volume_A3": 7.8, "Bader_charge_e": -1.01}, "over_the_lowest_form_eV": {"r²SCAN": 0.03}}, {"form": "C", "C": {"height_A": 1.23, "neighbours_A": {"Cu": [1.93, 1.95, 2.02, 2.05, 2.06, 2.08]}, "next_atom_beyond_those_A": 2.56, "Voronoi_volume_A3": 8.4, "Bader_charge_e": -0.95}, "over_the_lowest_form_eV": {"r²SCAN": 0.3}}, {"form": "D", "C": {"height_A": 1.44, "neighbours_A": {"Cu": [1.96, 1.96, 2.01, 2.06, 2.07, 2.19]}, "next_atom_beyond_those_A": 2.72, "Voronoi_volume_A3": 8.6, "Bader_charge_e": -0.94}, "over_the_lowest_form_eV": {"r²SCAN": 0.31}}, {"form": "E", "C": {"height_A": 2.54, "neighbours_A": {"Cu": [1.91, 1.92, 1.92, 1.94, 1.95, 2.03]}, "next_atom_beyond_those_A": 2.96, "Voronoi_volume_A3": 7.4, "Bader_charge_e": -1.0}, "over_the_lowest_form_eV": {"r²SCAN": 0.47}}, {"form": "F", "C": {"height_A": 1.58, "neighbours_A": {"Cu": [1.89, 1.89, 1.96, 1.96, 2.06, 2.15]}, "next_atom_beyond_those_A": 2.68, "Voronoi_volume_A3": 8.0, "Bader_charge_e": -0.94}, "over_the_lowest_form_eV": {"r²SCAN": 0.87}}], "lowest_form_over_the_lowest_state_of_C_here_eV": {"r²SCAN": 0.01, "PBEsol": 0.03, "RPBE": 0.01}, "main_hops": [{"hop": 1, "between_forms": ["C", "D"], "atoms_that_move_A": [["C", 1.09]], "C_at_the_top": {"height_A": 1.3, "neighbours_A": {"Cu": [1.93, 1.96, 2.02, 2.15, 2.18, 2.28]}, "next_atom_beyond_those_A": 2.5, "Voronoi_volume_A3": 8.7, "Bader_charge_e": -0.95}, "top_over_its_two_ends_eV": {"r²SCAN": [0.09, 0.08]}, "top_over_the_lowest_form_eV": {"r²SCAN": 0.38}}, {"hop": 2, "between_forms": ["A", "D"], "atoms_that_move_A": [["C", 1.73]], "C_at_the_top": {"height_A": 1.4, "neighbours_A": {"Cu": [1.93, 1.95, 2.05, 2.11, 2.18, 2.29]}, "next_atom_beyond_those_A": 2.56, "Voronoi_volume_A3": 8.7, "Bader_charge_e": -0.95}, "top_over_its_two_ends_eV": {"r²SCAN": [0.39, 0.08]}, "top_over_the_lowest_form_eV": {"r²SCAN": 0.39}}, {"hop": 3, "between_forms": ["A", "B"], "atoms_that_move_A": [["C", 2.93]], "C_at_the_top": {"height_A": 0.94, "neighbours_A": {"Cu": [1.86, 1.9, 1.91, 1.92, 2.17, 2.32]}, "next_atom_beyond_those_A": 2.91, "Voronoi_volume_A3": 8.7, "Bader_charge_e": -0.9}, "top_over_its_two_ends_eV": {"r²SCAN": [0.79, 0.75]}, "top_over_the_lowest_form_eV": {"r²SCAN": 0.79}}, {"hop": 4, "between_forms": ["B", "D"], "atoms_that_move_A": [["C", 2.5]], "C_at_the_top": {"height_A": 0.37, "neighbours_A": {"Cu": [1.85, 1.86, 1.96, 1.99, 2.08]}, "next_atom_beyond_those_A": 2.71, "Voronoi_volume_A3": 9.2, "Bader_charge_e": -0.88}, "top_over_its_two_ends_eV": {"r²SCAN": [0.79, 0.52]}, "top_over_the_lowest_form_eV": {"r²SCAN": 0.82}}, {"hop": 5, "between_forms": ["D", "E"], "atoms_that_move_A": [["C", 2.31]], "C_at_the_top": {"height_A": 2.26, "neighbours_A": {"Cu": [1.87, 1.88, 1.98, 2.12, 2.13, 2.3]}, "next_atom_beyond_those_A": 2.82, "Voronoi_volume_A3": 9.0, "Bader_charge_e": -0.9}, "top_over_its_two_ends_eV": {"r²SCAN": [0.64, 0.47]}, "top_over_the_lowest_form_eV": {"r²SCAN": 0.94}}, {"hop": 6, "between_forms": ["C", "F"], "atoms_that_move_A": [["C", 1.74]], "C_at_the_top": {"height_A": 1.3, "neighbours_A": {"Cu": [1.87, 1.89, 1.9, 1.91, 1.92]}, "next_atom_beyond_those_A": 2.64, "Voronoi_volume_A3": 8.1, "Bader_charge_e": -0.91}, "top_over_its_two_ends_eV": {"r²SCAN": [0.66, 0.08]}, "top_over_the_lowest_form_eV": {"r²SCAN": 0.96}}, {"hop": 7, "between_forms": ["F", "E"], "atoms_that_move_A": [["C", 1.78]], "C_at_the_top": {"height_A": 1.88, "neighbours_A": {"Cu": [1.89, 1.9, 2.02, 2.03, 2.1]}, "next_atom_beyond_those_A": 2.37, "Voronoi_volume_A3": 8.3, "Bader_charge_e": -0.95}, "top_over_its_two_ends_eV": {"r²SCAN": [0.23, 0.63]}, "top_over_the_lowest_form_eV": {"r²SCAN": 1.1}}], "lowest_route_along_[-111]": {"hops_in_a_repeat": 3, "repeat_A": {"[-111]": 6.19, "[2-57]": 0.0}, "highest_hop": 4, "migration_barrier_eV": {"r²SCAN": 0.82, "PBEsol": 0.88, "RPBE": 0.7}}, "lowest_route_along_[2-57]": {"hops_in_a_repeat": 4, "repeat_A": {"[-111]": 2.06, "[2-57]": 5.26}, "highest_hop": 7, "migration_barrier_eV": {"r²SCAN": 1.1, "PBEsol": 1.15, "RPBE": 0.98}}}], "result": {"in the perfect crystal": {"carried_in_r²SCAN_by": "C as an interstitial", "activation_energy_eV": {"r²SCAN": 1.16, "PBEsol": 1.2, "RPBE": 1.06}}, "along [-111]": {"carried_in_r²SCAN_by": "C as an interstitial", "activation_energy_eV": {"r²SCAN": 0.84, "PBEsol": 0.91, "RPBE": 0.7}}, "along [2-57]": {"carried_in_r²SCAN_by": "C as an interstitial", "activation_energy_eV": {"r²SCAN": 1.12, "PBEsol": 1.18, "RPBE": 0.99}}, "segregation_energy_eV_negative_if_bound": {"r²SCAN": -0.86, "PBEsol": -0.9, "RPBE": -0.61}, "easiest_top_over_the_lowest_state_in_the_perfect_crystal_eV": {"r²SCAN": -0.02, "PBEsol": 0.01, "RPBE": 0.1}, "easiest_direction_less_the_perfect_crystal_eV": {"r²SCAN": -0.32, "PBEsol": -0.29, "RPBE": -0.35}, "agreement": "The methods agree on the sign. In r²SCAN, PBEsol and RPBE the activation energy is lower along the boundary. They span 0.06 eV, or 17% of the largest.", "with_the_segregation_energy_counted": {"about": "That difference plus the segregation energy is the change in the activation energy of the flux of C, while it's dilute and in equilibrium with the perfect crystal. A strongly bound one soon fills its sites, and then gains less.", "easiest_direction_less_the_perfect_crystal_eV": {"r²SCAN": -1.18, "PBEsol": -1.19, "RPBE": -0.96}, "agreement": "The methods agree on the sign. In r²SCAN, PBEsol and RPBE that flux has a lower activation energy along the boundary. They span 0.23 eV, or 19% of the largest."}, "log10_rates": {"about": "The common logarithm of (kT/h) exp(−E/kT), per second, with that activation energy as E. The prefactor is assumed, and entropies and correlation are left out, so it may be off by a few powers of ten.", "at_100_C": {"easiest direction": {"r²SCAN": 1.5, "PBEsol": 0.6, "RPBE": 3.4, "spread": 2.8}, "perfect crystal": {"r²SCAN": -2.8, "PBEsol": -3.3, "RPBE": -1.4, "spread": 1.9}}, "at_400_C": {"easiest direction": {"r²SCAN": 6.9, "PBEsol": 6.3, "RPBE": 7.9, "spread": 1.6}, "perfect crystal": {"r²SCAN": 4.5, "PBEsol": 4.2, "RPBE": 5.2, "spread": 1.0}}}}, "structures": {"of": "C as an interstitial, at the boundary, relaxed in r²SCAN", "cell_A": [[8.2576, 5.2632, 0.0], [-2.0644, 10.5264, 0.0], [0.0, 0.0, 24.3957]], "boundary_at_z_A": 12.2, "symbols": "Cu Cu Cu Cu Cu Cu Cu Cu Cu Cu Cu Cu Cu Cu Cu Cu Cu Cu Cu Cu Cu Cu Cu Cu Cu Cu Cu Cu Cu Cu Cu Cu Cu Cu Cu Cu Cu Cu Cu Cu Cu Cu Cu Cu Cu Cu Cu Cu Cu Cu Cu Cu Cu Cu Cu Cu Cu Cu Cu Cu Cu Cu Cu Cu Cu Cu Cu Cu Cu Cu Cu Cu Cu Cu Cu Cu Cu Cu Cu Cu Cu Cu Cu Cu Cu Cu Cu Cu Cu Cu Cu Cu Cu Cu Cu Cu Cu Cu Cu Cu Cu Cu Cu Cu Cu Cu Cu Cu Cu Cu Cu Cu Cu Cu Cu Cu Cu Cu Cu Cu Cu Cu Cu Cu Cu Cu Cu Cu Cu Cu Cu Cu Cu Cu Cu Cu Cu Cu Cu Cu Cu Cu Cu Cu Cu Cu Cu Cu Cu Cu Cu Cu Cu Cu Cu Cu Cu Cu Cu Cu Cu Cu Cu Cu Cu Cu Cu Cu Cu Cu Cu Cu Cu Cu Cu Cu Cu Cu Cu Cu Cu Cu Cu Cu Cu Cu Cu Cu Cu Cu Cu Cu Cu Cu Cu Cu Cu Cu Cu Cu Cu Cu Cu Cu C", "lowest_form_A": [[6.18, 1.46, 0.0], [4.1, 2.84, 0.0], [1.8, 4.2, 0.0], [1.98, 0.0, 0.0], [4.14, 0.5, 1.17], [2.09, 2.03, 1.32], [6.15, 3.35, 1.59], [6.15, 3.35, 22.8], [2.09, 2.03, 23.08], [4.14, 0.5, 23.23], [8.25, 6.72, 0.0], [6.16, 8.1, 0.0], [3.86, 9.46, 0.0], [4.05, 5.27, 0.0], [6.21, 5.77, 1.17], [4.15, 7.3, 1.32], [8.21, 8.61, 1.59], [8.21, 8.61, 22.8], [4.15, 7.3, 23.08], [6.21, 5.77, 23.23], [10.31, 11.99, 0.0], [8.23, 13.37, 0.0], [5.92, 14.73, 0.0], [6.11, 10.53, 0.0], [8.27, 11.03, 1.17], [6.22, 12.56, 1.32], [10.28, 13.88, 1.59], [10.28, 13.88, 22.8], [6.22, 12.56, 23.08], [8.27, 11.03, 23.23], [4.12, 4.68, 2.21], [6.24, 0.88, 2.39], [4.14, 2.32, 2.75], [2.02, 3.73, 3.08], [6.2, 5.12, 3.51], [2.08, 1.31, 3.8], [6.19, 2.7, 4.13], [4.11, 4.1, 4.56], [6.2, 0.27, 4.86], [4.14, 1.69, 5.2], [2.05, 3.09, 5.58], [6.17, 4.49, 5.93], [2.05, 0.67, 6.24], [6.2, 2.07, 6.64], [4.1, 3.48, 7.0], [2.04, 4.9, 7.34], [4.12, 1.06, 7.58], [2.06, 2.46, 8.07], [6.16, 3.86, 8.39], [1.98, 0.04, 8.65], [6.22, 1.42, 9.22], [4.1, 2.84, 9.52], [1.99, 4.28, 9.79], [4.02, 0.37, 9.85], [2.04, 1.86, 10.67], [6.19, 3.26, 10.92], [4.05, 4.77, 11.05], [6.23, 5.33, 12.18], [2.02, 3.86, 12.21], [4.12, 2.55, 12.38], [6.51, 1.12, 12.34], [4.11, 4.86, 13.39], [6.21, 3.36, 13.6], [2.11, 1.99, 13.85], [4.15, 0.62, 14.39], [2.03, 4.42, 14.61], [4.13, 3.0, 14.98], [6.24, 1.57, 15.28], [2.07, 0.18, 15.72], [6.2, 4.0, 16.03], [2.07, 2.59, 16.36], [4.16, 1.18, 16.76], [2.07, 5.01, 17.07], [4.13, 3.59, 17.43], [6.21, 2.18, 17.78], [2.08, 0.77, 18.14], [6.2, 4.59, 18.47], [2.06, 3.18, 18.84], [4.15, 1.76, 19.19], [6.22, 0.34, 19.54], [4.13, 4.17, 19.84], [6.2, 2.76, 20.27], [2.09, 1.37, 20.6], [6.22, 5.18, 20.88], [2.04, 3.78, 21.34], [4.14, 2.36, 21.65], [6.25, 0.92, 22.0], [4.14, 4.72, 22.18], [6.19, 9.94, 2.21], [8.3, 6.15, 2.39], [6.2, 7.58, 2.76], [4.09, 9.0, 3.08], [8.27, 10.38, 3.51], [4.14, 6.57, 3.8], [8.25, 7.96, 4.14], [6.17, 9.37, 4.57], [8.26, 5.53, 4.86], [6.2, 6.95, 5.21], [4.11, 8.36, 5.57], [8.25, 9.76, 5.93], [4.12, 5.92, 6.26], [8.26, 7.34, 6.63], [6.17, 8.75, 6.98], [4.1, 10.17, 7.34], [6.2, 6.34, 7.62], [4.12, 7.71, 8.05], [8.22, 9.12, 8.38], [4.09, 5.3, 8.68], [8.27, 6.73, 9.14], [6.17, 8.13, 9.46], [4.06, 9.49, 9.76], [6.16, 5.75, 9.95], [4.17, 7.14, 10.67], [8.21, 8.47, 10.9], [6.15, 9.99, 11.02], [8.29, 10.58, 12.16], [4.13, 9.1, 12.2], [6.22, 7.74, 12.27], [8.5, 6.37, 12.38], [6.18, 10.1, 13.37], [8.23, 8.59, 13.55], [4.19, 7.26, 13.83], [6.22, 5.9, 14.4], [4.1, 9.7, 14.6], [6.19, 8.26, 14.97], [8.3, 6.84, 15.29], [4.14, 5.44, 15.74], [8.26, 9.26, 16.01], [4.14, 7.86, 16.35], [6.22, 6.45, 16.77], [4.13, 10.28, 17.07], [6.2, 8.86, 17.42], [8.28, 7.44, 17.78], [4.14, 6.03, 18.15], [8.27, 9.86, 18.46], [4.13, 8.44, 18.84], [6.21, 7.03, 19.19], [8.28, 5.61, 19.54], [6.19, 9.44, 19.83], [8.26, 8.03, 20.27], [4.16, 6.63, 20.6], [8.28, 10.44, 20.88], [4.1, 9.04, 21.34], [6.21, 7.62, 21.65], [8.31, 6.18, 22.0], [6.2, 9.99, 22.18], [8.25, 15.21, 2.2], [10.37, 11.41, 2.38], [8.27, 12.85, 2.75], [6.15, 14.26, 3.07], [10.33, 15.65, 3.5], [6.2, 11.84, 3.8], [10.32, 13.22, 4.13], [8.23, 14.63, 4.55], [10.33, 10.79, 4.85], [8.26, 12.21, 5.2], [6.17, 13.62, 5.56], [10.31, 15.02, 5.91], [6.19, 11.2, 6.26], [10.33, 12.58, 6.6], [8.22, 14.01, 6.96], [6.14, 15.42, 7.32], [8.27, 11.61, 7.61], [6.18, 12.99, 8.08], [10.28, 14.33, 8.33], [6.16, 10.58, 8.67], [10.36, 11.97, 9.15], [8.25, 13.4, 9.44], [6.12, 14.83, 9.79], [8.24, 11.02, 9.94], [6.31, 12.43, 10.68], [10.28, 13.72, 10.91], [8.19, 15.23, 11.02], [10.41, 15.9, 12.12], [6.19, 14.39, 12.22], [8.29, 13.0, 12.29], [10.55, 11.63, 12.37], [8.27, 15.37, 13.36], [10.31, 13.88, 13.52], [6.26, 12.52, 13.84], [8.29, 11.15, 14.39], [6.18, 14.97, 14.61], [8.27, 13.52, 14.96], [10.38, 12.1, 15.26], [6.2, 10.7, 15.72], [10.32, 14.52, 16.01], [6.21, 13.12, 16.36], [8.28, 11.71, 16.76], [6.2, 15.54, 17.08], [8.26, 14.12, 17.42], [10.34, 12.7, 17.77], [6.21, 11.3, 18.14], [10.33, 15.12, 18.46], [6.19, 13.71, 18.84], [8.28, 12.29, 19.18], [10.34, 10.87, 19.54], [8.26, 14.7, 19.83], [10.33, 13.29, 20.26], [6.22, 11.89, 20.59], [10.35, 15.7, 20.88], [6.16, 14.31, 21.34], [8.27, 12.88, 21.65], [10.38, 11.45, 22.0], [8.27, 15.25, 22.18], [5.11, 1.57, 10.94]], "top_of_the_easiest_route_A": [[6.18, 1.46, 0.0], [4.1, 2.84, 0.0], [1.8, 4.2, 0.0], [1.98, 0.0, 0.0], [4.14, 0.5, 1.17], [2.09, 2.03, 1.32], [6.15, 3.35, 1.59], [6.15, 3.35, 22.8], [2.09, 2.03, 23.08], [4.14, 0.5, 23.23], [8.25, 6.72, 0.0], [6.16, 8.1, 0.0], [3.86, 9.46, 0.0], [4.05, 5.27, 0.0], [6.21, 5.77, 1.17], [4.15, 7.3, 1.32], [8.21, 8.61, 1.59], [8.21, 8.61, 22.8], [4.15, 7.3, 23.08], [6.21, 5.77, 23.23], [10.31, 11.99, 0.0], [8.23, 13.37, 0.0], [5.92, 14.73, 0.0], [6.11, 10.53, 0.0], [8.27, 11.03, 1.17], [6.22, 12.56, 1.32], [10.28, 13.88, 1.59], [10.28, 13.88, 22.8], [6.22, 12.56, 23.08], [8.27, 11.03, 23.23], [4.13, 4.72, 2.21], [6.24, 0.92, 2.39], [4.14, 2.36, 2.74], [2.03, 3.78, 3.05], [6.21, 5.17, 3.51], [2.08, 1.37, 3.8], [6.19, 2.76, 4.13], [4.11, 4.17, 4.56], [6.2, 0.34, 4.86], [4.14, 1.76, 5.21], [2.05, 3.18, 5.54], [6.18, 4.58, 5.92], [2.06, 0.77, 6.26], [6.2, 2.17, 6.63], [4.11, 3.59, 6.97], [2.05, 5.02, 7.3], [4.14, 1.18, 7.64], [2.06, 2.6, 8.02], [6.17, 3.97, 8.38], [2.04, 0.18, 8.68], [6.24, 1.58, 9.16], [4.11, 2.98, 9.43], [2.0, 4.44, 9.76], [4.13, 0.62, 10.01], [2.08, 2.0, 10.54], [6.17, 3.36, 10.89], [4.03, 4.79, 11.01], [6.01, 5.42, 12.23], [2.02, 3.84, 12.18], [4.15, 2.46, 12.14], [6.44, 1.15, 12.17], [4.0, 4.71, 13.38], [6.17, 3.29, 13.51], [2.05, 1.78, 13.71], [4.17, 0.51, 14.46], [1.98, 4.21, 14.61], [4.11, 2.86, 14.94], [6.28, 1.47, 15.21], [2.08, 0.05, 15.78], [6.19, 3.85, 16.03], [2.08, 2.46, 16.36], [4.17, 1.08, 16.78], [2.06, 4.89, 17.07], [4.13, 3.49, 17.42], [6.22, 2.07, 17.77], [2.08, 0.67, 18.16], [6.2, 4.49, 18.48], [2.07, 3.1, 18.84], [4.15, 1.69, 19.2], [6.21, 0.27, 19.53], [4.12, 4.11, 19.84], [6.2, 2.69, 20.27], [2.09, 1.31, 20.61], [6.21, 5.12, 20.89], [2.03, 3.74, 21.33], [4.14, 2.32, 21.65], [6.25, 0.88, 22.01], [4.13, 4.68, 22.19], [6.2, 9.98, 2.21], [8.31, 6.18, 2.39], [6.2, 7.62, 2.74], [4.09, 9.04, 3.06], [8.28, 10.44, 3.51], [4.14, 6.63, 3.8], [8.25, 8.03, 4.11], [6.18, 9.43, 4.56], [8.26, 5.6, 4.85], [6.2, 7.02, 5.19], [4.11, 8.44, 5.56], [8.25, 9.86, 5.91], [4.12, 6.03, 6.25], [8.26, 7.45, 6.58], [6.17, 8.85, 6.98], [4.11, 10.28, 7.34], [6.19, 6.44, 7.6], [4.12, 7.85, 8.05], [8.23, 9.29, 8.34], [4.1, 5.43, 8.66], [8.25, 6.87, 9.02], [6.16, 8.26, 9.44], [4.07, 9.68, 9.8], [6.16, 5.87, 9.96], [4.15, 7.22, 10.59], [8.2, 8.72, 10.75], [6.13, 10.17, 11.03], [8.28, 10.58, 12.24], [4.12, 9.13, 12.19], [6.16, 7.85, 12.07], [8.09, 6.45, 11.48], [6.15, 10.02, 13.38], [8.19, 8.43, 13.46], [4.25, 7.11, 13.69], [6.22, 5.72, 14.48], [4.1, 9.55, 14.61], [6.19, 8.12, 14.93], [8.29, 6.72, 15.33], [4.13, 5.3, 15.72], [8.23, 9.1, 16.03], [4.14, 7.73, 16.32], [6.22, 6.34, 16.79], [4.12, 10.17, 17.06], [6.18, 8.75, 17.42], [8.28, 7.34, 17.8], [4.14, 5.93, 18.13], [8.26, 9.75, 18.48], [4.12, 8.36, 18.82], [6.21, 6.95, 19.19], [8.28, 5.53, 19.55], [6.18, 9.36, 19.84], [8.27, 7.96, 20.28], [4.15, 6.57, 20.59], [8.28, 10.39, 20.89], [4.1, 9.0, 21.32], [6.21, 7.58, 21.64], [8.31, 6.14, 22.02], [6.19, 9.94, 22.19], [8.26, 15.25, 2.22], [10.37, 11.45, 2.39], [8.27, 12.88, 2.75], [6.16, 14.3, 3.06], [10.34, 15.71, 3.52], [6.21, 11.89, 3.8], [10.32, 13.3, 4.13], [8.24, 14.7, 4.57], [10.33, 10.88, 4.85], [8.26, 12.3, 5.21], [6.18, 13.7, 5.56], [10.32, 15.12, 5.94], [6.19, 11.29, 6.26], [10.32, 12.71, 6.62], [8.24, 14.12, 6.98], [6.17, 15.54, 7.3], [8.27, 11.72, 7.63], [6.19, 13.11, 8.06], [10.3, 14.52, 8.39], [6.18, 10.71, 8.68], [10.34, 12.1, 9.11], [8.24, 13.54, 9.43], [6.14, 14.96, 9.75], [8.24, 11.19, 10.01], [6.23, 12.59, 10.65], [10.3, 13.82, 10.86], [8.27, 15.36, 11.06], [10.45, 15.81, 12.23], [6.16, 14.58, 12.25], [8.29, 12.97, 12.11], [10.54, 11.6, 12.07], [8.43, 15.06, 13.49], [10.38, 13.65, 13.51], [6.3, 12.46, 13.69], [8.25, 10.97, 14.47], [6.2, 14.8, 14.69], [8.29, 13.3, 15.03], [10.4, 11.92, 15.24], [6.18, 10.58, 15.73], [10.32, 14.37, 16.0], [6.21, 12.98, 16.37], [8.28, 11.56, 16.81], [6.19, 15.43, 17.1], [8.26, 14.0, 17.44], [10.34, 12.6, 17.76], [6.2, 11.19, 18.15], [10.33, 15.02, 18.46], [6.19, 13.62, 18.85], [8.28, 12.21, 19.2], [10.34, 10.8, 19.53], [8.25, 14.63, 19.84], [10.33, 13.22, 20.26], [6.22, 11.83, 20.61], [10.34, 15.65, 20.88], [6.16, 14.26, 21.33], [8.28, 12.85, 21.64], [10.38, 11.41, 22.01], [8.26, 15.21, 22.19], [1.15, 0.47, 12.57]]}, "run_times": ["search for forms and paths on the learned potential PET-MAD, 12 runs (108 to 205 atoms): 1 to 1,904 s each on 8 vCPUs (AMD EPYC, Intel Xeon).", "search for forms and paths on the learned potential PET-MAD (205 atoms): 5,579 s on 16 vCPUs (AMD EPYC).", "force constants on the learned potential PET-MAD, from which DFT's optimiser starts, 9 runs (204 to 205 atoms): 65 to 325 s each on 8 vCPUs (AMD EPYC, Intel Xeon).", "r²SCAN relaxations of forms, paths and saddles in the DFT code, 11 runs (204 to 205 atoms): 11 to 128 s each on one H100.", "r²SCAN single point, with a search for lower electronic states, in the DFT code, 17 runs (108 to 205 atoms): 36 to 62 s each on one H100.", "PBEsol stresses of the perfect crystal, for its lattice, in the DFT code (1 atoms): 4 s on 16 vCPUs (AMD EPYC).", "PBEsol single point, with a search for lower electronic states, in the DFT code, 6 runs (204 to 205 atoms): 31 to 51 s each on one H100.", "RPBE stresses of the perfect crystal, for its lattice, in the DFT code (1 atoms): 5 s on 16 vCPUs (AMD EPYC).", "RPBE single point, with a search for lower electronic states, in the DFT code, 6 runs (204 to 205 atoms): 33 to 35 s each on one H100.", "r²SCAN single point, with a search for lower electronic states, in the DFT code (204 atoms): 58 s on one H200.", "PBEsol single point, with a search for lower electronic states, in the DFT code (204 atoms): 1,100 s on 16 vCPUs (Intel Xeon 6975P-C).", "RPBE single point, with a search for lower electronic states, in the DFT code (204 atoms): 519 s on 16 vCPUs (AMD EPYC).", "r²SCAN relaxations of forms, paths and saddles in the DFT code, 3 runs (108 to 109 atoms): 204 to 756 s each on 8 vCPUs (AMD EPYC, Intel Xeon).", "PBEsol single point, with a search for lower electronic states, in the DFT code, 4 runs (108 to 109 atoms): 364 to 705 s each on 8 vCPUs (AMD EPYC, AMD EPYC 9755, Intel Xeon).", "RPBE single point, with a search for lower electronic states, in the DFT code, 4 runs (108 to 109 atoms): 389 to 786 s each on 8 vCPUs (AMD EPYC, AMD EPYC 9755).", "r²SCAN single point, with a search for lower electronic states, in the DFT code (108 atoms): 371 s on 16 vCPUs (AMD EPYC)."]}